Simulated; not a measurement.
{"material": "I4₁/a BaWO₄(001) on R-3m RbLuO₂(0001)", "family": "junctions of semiconductors and insulators", "design": {"substrate": "RbLuO2", "film": "BaWO4", "fit": 1}, "method": "One abrupt interface between two stoichiometric slabs in vacuum, at 0 K, with the film strained to the substrate. Indices are on the axes of each space group's standard setting. Each crystal was relaxed beforehand in r²SCAN+rVV10 in VASP. The learned potential PET-MAD ranked its faces and endings, and with D3 chose the arrangement, and but for magnetic metals and some other magnets set the film's thinning and inner displacements and each slab's far face, which DFT holds as they are. r²SCAN+rVV10 in our DFT code (PAW, 480 eV, dipole correction) relaxed up to 6 Å on each side of the interface, and the same atoms of each slab alone, for up to three pairs of endings. The values are those of the pair with the highest work of separation less the cost of its two cuts, which is the potential's less what the bare slabs gain in DFT. Band edges are those of the unstrained bulk crystals in HSE06, plus any spin–orbit shift from r²SCAN in VASP, lined up by the atoms' potentials in each slab's middle, and followed to the interface along any field there.", "check_against_measurements": {"summary": "The valence offsets were compared with published measurements on 103 pairs, whatever face was measured, and the conduction offsets on 40, many of them derived from measured gaps. They were 0.91 and 0.93 eV off (root mean square). Half of the valence offsets were within 0.38 eV, but 19 missed by over 1 eV, and the worst by 3.9 eV. Sorted afterwards, those with a face that is said to be made neutral by a partly filled plane, or with a warning of a field, did no better than predicting no change, and those with a gap of over 6 eV were about 1.2 eV off. The work and the dipole are unchecked. About a fifth of the library was added after this comparison: most of its magnets, ordered alloys and semimetals, every crystal of over 24 atoms, and those with Pr, Nd or a noble gas.", "properties": {"valence offset": {"bar": "missed, with a mean error in a change of 0.92 eV, against a bar of 0.35 and 1.76 for predicting no change", "least_change_taken_as_resolved": "0.95 eV"}, "conduction offset": {"bar": "missed, with a mean error in a change of 0.70 eV, against a bar of 0.35 and 1.42 for predicting no change", "least_change_taken_as_resolved": "0.95 eV"}}}, "known_limit": "Where our DFT code holds a lanthanide's 4f shell in the core, it uses pslibrary's PAW files with an added f projector. That projector was set by agreement with VASP, so a repeat in VASP isn't wholly independent. Our DFT code often warns that a k-mesh, which is shifted off Γ, lacks the crystal's symmetry. For 107 bulk crystals with that warning, the HSE06 gaps were within 0.1 eV of VASP's. Its effect on the slabs is untested.", "warnings": ["The 4f electrons of Lu are held in the core, as for a trivalent atom, by pslibrary's PAW files with an added f projector that was set by agreement with VASP.", "Nothing tests how far the two crystals would react in time, or whether this interface could be grown. Other faces, endings or oxygen contents can give very different values."], "caution": "Some of these results are doubtful; see the notes after them.", "substrate": {"formula": "RbLuO2", "space_group": "R-3m", "lattice_lengths_A": [3.366, 3.366, 19.334], "face": "(0001)", "cells_in_the_ending": 2, "outer_planes_before_relaxing": "Rb, O₂ at 2.1 Å", "on_the_relaxed_bare_face": "each element's outermost atom lies at a depth of 0.0 Å for Rb, 1.8 Å for O and 2.9 Å for Lu", "hse06_gap_eV": 5.17, "r2scan_rvv10_gap_without_spin_orbit_coupling_eV": 4.17, "spin_orbit_coupling_included": true, "bare_ionisation_energy_eV": 2.15, "bare_electron_affinity_eV": -3.02}, "film": {"formula": "BaWO4", "space_group": "I4_1/a", "lattice_lengths_A": [5.609, 5.609, 12.56], "face": "(001)", "cells_in_the_ending": 1, "outer_planes_before_relaxing": "O₂, BaW at 1.0 Å, O₂ at 2.0 Å", "on_the_relaxed_bare_face": "each element's outermost atom lies at a depth of 0.0 Å for O, 0.9 Å for Ba and 1.0 Å for W", "note": "The lattice lengths are the unstrained crystal's, and the bare levels the strained film's.", "hse06_gap_eV": 6.22, "r2scan_rvv10_gap_without_spin_orbit_coupling_eV": 5.19, "spin_orbit_coupling_included": true, "bare_ionisation_energy_eV": 8.0, "bare_electron_affinity_eV": 1.78}, "fit": "3 cells of BaWO₄(001) on 10 of RbLuO₂(0001), with [100] along [1-100], in 98.1 Å² and 228 atoms; the film is strained by +4.0% and +0.0% in the plane and −2.1% along its normal", "values": {"valence_offset_eV": -5.03, "conduction_offset_eV": -3.98, "work_of_separation_J_per_m2": 0.21, "shortest_distance_across_A": 3.05, "interface_dipole_eV": 0.82, "alignment": "staggered (type II), with the lower conduction edge in BaWO₄ and the higher valence edge in RbLuO₂"}, "standard_errors": {}, "definitions": {"valence_offset_eV": "The film's valence edge less the substrate's.", "conduction_offset_eV": "The film's conduction edge less the substrate's.", "work_of_separation_J_per_m2": "The energy to part the interface into two relaxed slabs, with the film still strained.", "shortest_distance_across_A": "The shortest distance between an atom of the substrate and one of the film.", "interface_dipole_eV": "How far joining raises the film's levels against the substrate's, from where a common vacuum level puts them."}, "search": ["the learned potential PET-MAD, with D3's dispersion, relaxed 32 placings, and has a work of separation of 0.64 J/m² for this one", "RbLuO₂(0001) is made neutral by a partly filled outer plane, and ends, before relaxing and in 2 cells of its face, in Rb, O₂ at 2.1 Å", "BaWO₄ ends, before relaxing and in one cell of its face, in O₂, BaW at 1.0 Å, O₂ at 2.0 Å"], "other_endings": [], "bonding": "shortest distance across 3.05 Å (O–Rb, the film's atom first); contacts within 1.17 times their covalent radii and 0.7 Å of both atoms' shortest: O–Rb 6.1 per nm² at 3.05–3.29 Å, W–Rb 1.0 per nm² at 3.80 Å", "structure": {"cell_A": [[-5.05, -2.915, 0.0], [8.416, -14.577, 0.0], [0.0, 0.0, 53.76]], "symbols": "Rb O O Lu Lu O O Rb Rb O O Lu Lu O O Rb Rb O O Lu Lu O O Rb Rb O O Lu Lu O O Rb Rb O O Lu Lu O O Rb Rb O O Lu Lu O O Rb Rb O O Lu Lu O O Rb Rb O O Lu Lu O O Rb Rb O O Lu Lu O O Rb Rb O O Lu Lu O O Rb Rb O O Lu Lu O O Rb Rb O O Lu Lu O O Rb Rb O O Lu Lu O O Rb Rb O O Lu Lu O O Rb Rb O O Lu Lu O O Rb O O Ba W O O O O Ba W O O O O Ba W O O O O Ba W O O O O Ba W O O O O Ba W O O O O Ba W O O O O Ba W O O O O Ba W O O O O Ba W O O O O Ba W O O O O Ba W O O O O Ba W O O O O Ba W O O O O Ba W O O O O Ba W O O O O Ba W O O O O Ba W O O", "substrate_atoms": 120, "positions_from_the_learned_potential_A": [[3.27, -11.72, 7.45], [1.72, -12.61, 9.41], [5.0, -12.66, 9.33], [5.06, -10.68, 10.41], [3.35, -13.61, 10.51], [3.38, -11.65, 11.63], [6.71, -11.68, 11.6], [5.05, -12.63, 13.68], [1.68, -12.63, 13.68], [3.37, -13.61, 15.8], [5.05, -10.69, 15.8], [1.68, -14.58, 16.91], [3.37, -11.66, 16.91], [5.05, -12.63, 18.02], [1.68, -12.63, 18.02], [5.05, -10.69, 20.13], [3.37, -13.61, 20.13], [3.35, -11.67, 22.14], [1.7, -14.56, 22.17], [1.66, -12.64, 23.39], [5.06, -12.63, 23.29], [5.0, -10.72, 24.4], [3.41, -13.58, 24.44], [3.39, -11.64, 26.4], [1.59, -8.8, 7.45], [0.04, -9.7, 9.41], [3.31, -9.75, 9.33], [3.37, -7.77, 10.41], [1.67, -10.7, 10.51], [1.7, -8.74, 11.63], [5.02, -8.76, 11.6], [3.37, -9.72, 13.68], [-0.0, -9.72, 13.68], [1.68, -10.69, 15.8], [3.37, -7.77, 15.8], [-0.0, -11.66, 16.91], [1.68, -8.75, 16.91], [3.37, -9.72, 18.02], [-0.0, -9.72, 18.02], [3.37, -7.77, 20.13], [1.68, -10.69, 20.13], [1.67, -8.76, 22.13], [0.02, -11.66, 22.17], [-0.01, -9.72, 23.38], [3.38, -9.71, 23.3], [3.33, -7.79, 24.36], [1.73, -10.66, 24.45], [1.75, -8.72, 26.39], [-0.09, -5.89, 7.45], [-1.65, -6.78, 9.41], [1.63, -6.83, 9.33], [1.69, -4.85, 10.41], [-0.02, -7.78, 10.51], [0.02, -5.82, 11.63], [3.34, -5.85, 11.6], [1.68, -6.8, 13.68], [-1.68, -6.8, 13.68], [-0.0, -7.77, 15.8], [1.68, -4.86, 15.8], [-1.68, -8.75, 16.91], [-0.0, -5.83, 16.91], [1.68, -6.8, 18.02], [-1.68, -6.8, 18.02], [1.68, -4.86, 20.13], [-0.0, -7.77, 20.13], [-0.02, -5.84, 22.13], [-1.66, -8.73, 22.16], [-1.7, -6.81, 23.38], [1.69, -6.8, 23.28], [1.65, -4.88, 24.37], [0.05, -7.75, 24.43], [0.1, -5.77, 26.37], [-1.78, -2.97, 7.45], [-3.33, -3.86, 9.41], [-0.05, -3.92, 9.33], [0.01, -1.94, 10.41], [-1.7, -4.87, 10.51], [-1.67, -2.91, 11.63], [1.66, -2.93, 11.6], [0.0, -3.89, 13.68], [-3.37, -3.89, 13.68], [-1.68, -4.86, 15.8], [0.0, -1.94, 15.8], [-3.37, -5.83, 16.91], [-1.68, -2.92, 16.91], [0.0, -3.89, 18.02], [-3.37, -3.89, 18.02], [0.0, -1.94, 20.13], [-1.68, -4.86, 20.13], [-1.7, -2.92, 22.13], [-3.35, -5.82, 22.17], [-3.39, -3.9, 23.38], [0.01, -3.88, 23.29], [-0.04, -1.97, 24.38], [-1.64, -4.83, 24.43], [-1.66, -2.92, 26.39], [4.96, -14.63, 7.45], [3.4, -15.53, 9.41], [6.68, -15.58, 9.33], [6.74, -13.6, 10.41], [5.03, -16.53, 10.51], [5.06, -14.57, 11.63], [8.39, -14.59, 11.6], [6.73, -15.55, 13.68], [3.37, -15.55, 13.68], [5.05, -16.52, 15.8], [6.73, -13.61, 15.8], [3.37, -17.49, 16.91], [5.05, -14.58, 16.91], [6.73, -15.55, 18.02], [3.37, -15.55, 18.02], [6.73, -13.61, 20.13], [5.05, -16.52, 20.13], [5.03, -14.58, 22.13], [-5.03, -2.9, 22.17], [3.35, -15.56, 23.39], [-1.67, -0.97, 23.28], [6.7, -13.63, 24.36], [-3.32, -1.92, 24.43], [5.2, -14.5, 26.38], [3.4, -8.14, 46.31], [1.26, -11.28, 46.31], [3.74, -12.13, 45.39], [-0.19, -11.16, 45.32], [-0.1, -9.61, 44.39], [4.76, -9.78, 44.37], [2.32, -11.19, 43.3], [2.35, -8.2, 43.3], [1.22, -13.59, 42.32], [2.34, -9.7, 42.32], [3.81, -9.69, 41.32], [0.87, -9.7, 41.31], [2.28, -12.13, 40.26], [2.41, -7.26, 40.25], [-0.18, -11.16, 39.25], [3.74, -12.13, 39.25], [3.74, -10.64, 38.25], [0.94, -8.76, 38.25], [3.46, -7.3, 37.17], [1.21, -12.1, 37.17], [2.34, -9.7, 36.17], [1.22, -13.58, 36.17], [-0.12, -8.72, 35.17], [4.8, -10.68, 35.16], [3.4, -8.24, 34.11], [1.29, -11.15, 34.1], [3.75, -12.13, 33.19], [-0.18, -11.15, 33.12], [-0.16, -9.66, 32.11], [4.83, -9.72, 32.1], [2.29, -11.26, 30.99], [2.4, -8.19, 30.94], [1.22, -13.59, 30.14], [2.33, -9.74, 30.04], [3.73, -9.86, 28.94], [0.85, -9.68, 29.04], [0.59, -3.28, 46.31], [-1.54, -6.42, 46.31], [0.93, -7.27, 45.39], [-3.0, -6.3, 45.32], [-2.91, -4.75, 44.39], [1.95, -4.92, 44.37], [-0.48, -6.34, 43.3], [-0.46, -3.34, 43.3], [-1.59, -8.73, 42.32], [-0.47, -4.84, 42.32], [1.01, -4.83, 41.32], [-1.93, -4.84, 41.31], [-0.53, -7.27, 40.26], [-0.4, -2.4, 40.25], [-2.99, -6.3, 39.25], [0.94, -7.27, 39.25], [0.93, -5.78, 38.25], [-1.87, -3.9, 38.25], [0.66, -2.44, 37.17], [-1.6, -7.24, 37.17], [-0.46, -4.84, 36.17], [-1.59, -8.73, 36.17], [-2.92, -3.86, 35.17], [1.99, -5.82, 35.16], [0.59, -3.38, 34.11], [-1.52, -6.29, 34.1], [0.94, -7.27, 33.18], [-2.99, -6.3, 33.11], [-2.96, -4.81, 32.1], [2.02, -4.87, 32.11], [-0.54, -6.36, 30.97], [-0.41, -3.29, 30.99], [-1.59, -8.73, 30.13], [-0.45, -4.82, 30.06], [1.01, -4.91, 29.04], [-1.86, -4.7, 28.98], [6.2, -12.99, 46.31], [4.07, -16.14, 46.31], [-1.88, -2.41, 45.39], [2.61, -16.02, 45.32], [2.71, -14.47, 44.39], [7.57, -14.64, 44.37], [5.13, -16.05, 43.3], [5.15, -13.06, 43.3], [-4.39, -3.87, 42.32], [5.14, -14.56, 42.32], [6.62, -14.55, 41.32], [3.68, -14.56, 41.31], [-3.33, -2.41, 40.26], [5.21, -12.12, 40.25], [2.62, -16.02, 39.25], [-1.87, -2.41, 39.25], [6.54, -15.5, 38.25], [3.74, -13.62, 38.25], [6.27, -12.16, 37.17], [4.01, -16.96, 37.17], [5.15, -14.56, 36.17], [-4.39, -3.87, 36.17], [2.69, -13.58, 35.17], [-0.81, -0.96, 35.16], [6.2, -13.1, 34.11], [4.09, -16.01, 34.1], [-1.87, -2.41, 33.19], [2.62, -16.01, 33.11], [2.65, -14.52, 32.11], [7.63, -14.59, 32.1], [5.05, -16.09, 31.01], [5.25, -13.02, 31.03], [-4.39, -3.87, 30.15], [5.14, -14.55, 30.09], [6.57, -14.69, 29.04], [3.71, -14.39, 29.05]], "relaxed_positions_A": [[3.27, -11.72, 7.45], [1.72, -12.61, 9.41], [5.0, -12.66, 9.33], [5.06, -10.68, 10.41], [3.35, -13.61, 10.51], [3.38, -11.65, 11.63], [6.71, -11.68, 11.6], [5.05, -12.63, 13.68], [1.68, -12.63, 13.68], [3.37, -13.61, 15.8], [5.05, -10.69, 15.8], [1.68, -14.58, 16.91], [3.37, -11.66, 16.91], [5.05, -12.63, 18.02], [1.68, -12.63, 18.02], [5.05, -10.69, 20.13], [3.37, -13.61, 20.13], [3.34, -11.67, 22.21], [1.71, -14.56, 22.26], [1.67, -12.64, 23.41], [5.06, -12.63, 23.29], [5.01, -10.72, 24.4], [3.41, -13.57, 24.48], [3.46, -11.6, 26.3], [1.59, -8.8, 7.45], [0.04, -9.7, 9.41], [3.31, -9.75, 9.33], [3.37, -7.77, 10.41], [1.67, -10.7, 10.51], [1.7, -8.74, 11.63], [5.02, -8.76, 11.6], [3.37, -9.72, 13.68], [0.0, -9.72, 13.68], [1.68, -10.69, 15.8], [3.37, -7.77, 15.8], [0.0, -11.66, 16.91], [1.68, -8.75, 16.91], [3.37, -9.72, 18.02], [0.0, -9.72, 18.02], [3.37, -7.77, 20.13], [1.68, -10.69, 20.13], [1.66, -8.76, 22.21], [0.03, -11.65, 22.26], [-0.02, -9.73, 23.41], [3.38, -9.71, 23.29], [3.33, -7.8, 24.39], [1.74, -10.66, 24.48], [1.79, -8.71, 26.3], [-0.09, -5.89, 7.45], [-1.65, -6.78, 9.41], [1.63, -6.83, 9.33], [1.69, -4.85, 10.41], [-0.02, -7.78, 10.51], [0.02, -5.82, 11.63], [3.34, -5.85, 11.6], [1.68, -6.8, 13.68], [-1.68, -6.8, 13.68], [0.0, -7.77, 15.8], [1.68, -4.86, 15.8], [-1.68, -8.75, 16.91], [0.0, -5.83, 16.91], [1.68, -6.8, 18.02], [-1.68, -6.8, 18.02], [1.68, -4.86, 20.13], [0.0, -7.77, 20.13], [-0.03, -5.85, 22.22], [-1.66, -8.73, 22.26], [-1.7, -6.82, 23.41], [1.69, -6.8, 23.3], [1.64, -4.89, 24.4], [0.05, -7.75, 24.48], [0.06, -5.78, 26.31], [-1.78, -2.97, 7.45], [-3.33, -3.86, 9.41], [-0.05, -3.92, 9.33], [0.01, -1.94, 10.41], [-1.7, -4.87, 10.51], [-1.67, -2.91, 11.63], [1.66, -2.93, 11.6], [0.0, -3.89, 13.68], [-3.37, -3.89, 13.68], [-1.68, -4.86, 15.8], [0.0, -1.94, 15.8], [-3.37, -5.83, 16.91], [-1.68, -2.92, 16.91], [0.0, -3.89, 18.02], [-3.37, -3.89, 18.02], [0.0, -1.94, 20.13], [-1.68, -4.86, 20.13], [-1.71, -2.93, 22.22], [-3.35, -5.82, 22.26], [-3.39, -3.9, 23.41], [0.01, -3.88, 23.3], [-0.05, -1.97, 24.41], [-1.64, -4.83, 24.48], [-1.61, -2.88, 26.3], [4.96, -14.63, 7.45], [3.4, -15.53, 9.41], [6.68, -15.58, 9.33], [6.74, -13.6, 10.41], [5.03, -16.53, 10.51], [5.06, -14.57, 11.63], [8.39, -14.59, 11.6], [6.73, -15.55, 13.68], [3.37, -15.55, 13.68], [5.05, -16.52, 15.8], [6.73, -13.61, 15.8], [3.37, -17.49, 16.91], [5.05, -14.58, 16.91], [6.73, -15.55, 18.02], [3.37, -15.55, 18.02], [6.73, -13.61, 20.13], [5.05, -16.52, 20.13], [5.03, -14.59, 22.21], [-5.03, -2.9, 22.26], [3.35, -15.56, 23.41], [-1.68, -0.97, 23.29], [6.69, -13.63, 24.38], [-3.32, -1.92, 24.48], [5.15, -14.53, 26.3], [3.41, -8.14, 46.23], [1.27, -11.28, 46.24], [3.74, -12.13, 45.32], [-0.19, -11.16, 45.24], [-0.09, -9.61, 44.31], [4.77, -9.78, 44.3], [2.33, -11.2, 43.22], [2.35, -8.2, 43.22], [1.23, -13.59, 42.24], [2.35, -9.7, 42.24], [3.82, -9.69, 41.24], [0.88, -9.7, 41.23], [2.28, -12.13, 40.18], [2.42, -7.26, 40.17], [-0.18, -11.16, 39.17], [3.75, -12.13, 39.17], [3.74, -10.64, 38.17], [0.94, -8.76, 38.17], [3.47, -7.3, 37.09], [1.22, -12.1, 37.09], [2.35, -9.7, 36.09], [1.22, -13.59, 36.09], [-0.11, -8.72, 35.09], [4.81, -10.68, 35.08], [3.41, -8.24, 34.03], [1.29, -11.15, 34.02], [3.75, -12.13, 33.06], [-0.18, -11.16, 33.02], [-0.15, -9.66, 32.03], [4.84, -9.74, 32.02], [2.24, -11.26, 31.01], [2.46, -8.16, 30.99], [1.22, -13.58, 29.95], [2.34, -9.71, 30.08], [3.75, -9.85, 29.03], [0.89, -9.6, 29.08], [0.6, -3.28, 46.23], [-1.54, -6.42, 46.24], [0.94, -7.27, 45.32], [-2.99, -6.3, 45.24], [-2.9, -4.76, 44.31], [1.96, -4.93, 44.3], [-0.48, -6.34, 43.22], [-0.45, -3.34, 43.22], [-1.58, -8.73, 42.24], [-0.46, -4.84, 42.24], [1.01, -4.83, 41.24], [-1.93, -4.84, 41.23], [-0.52, -7.27, 40.18], [-0.39, -2.4, 40.17], [-2.98, -6.3, 39.17], [0.94, -7.27, 39.17], [0.94, -5.78, 38.17], [-1.86, -3.9, 38.17], [0.67, -2.44, 37.09], [-1.59, -7.24, 37.09], [-0.46, -4.84, 36.09], [-1.58, -8.73, 36.09], [-2.92, -3.86, 35.09], [2.0, -5.82, 35.08], [0.6, -3.39, 34.03], [-1.51, -6.29, 34.02], [0.95, -7.27, 33.05], [-2.98, -6.3, 33.02], [-2.95, -4.8, 32.02], [2.03, -4.88, 32.03], [-0.57, -6.38, 31.0], [-0.35, -3.28, 31.01], [-1.58, -8.72, 29.95], [-0.45, -4.83, 30.09], [1.0, -4.95, 29.08], [-1.86, -4.69, 29.03], [6.21, -13.0, 46.23], [4.07, -16.14, 46.24], [-1.87, -2.41, 45.32], [2.62, -16.02, 45.24], [2.71, -14.47, 44.31], [7.57, -14.64, 44.3], [5.13, -16.05, 43.22], [5.16, -13.06, 43.22], [-4.39, -3.87, 42.24], [5.15, -14.56, 42.24], [6.62, -14.55, 41.24], [3.68, -14.56, 41.23], [-3.33, -2.41, 40.18], [5.22, -12.12, 40.17], [2.63, -16.02, 39.17], [-1.86, -2.41, 39.17], [6.55, -15.5, 38.17], [3.75, -13.62, 38.17], [6.28, -12.16, 37.09], [4.02, -16.96, 37.09], [5.15, -14.56, 36.09], [-4.39, -3.87, 36.09], [2.7, -13.58, 35.09], [-0.8, -0.96, 35.08], [6.21, -13.1, 34.03], [4.1, -16.01, 34.02], [-1.86, -2.41, 33.06], [2.63, -16.01, 33.01], [2.66, -14.52, 32.03], [7.64, -14.6, 32.03], [5.03, -16.11, 31.02], [5.28, -13.01, 31.02], [-4.38, -3.87, 29.95], [5.15, -14.56, 30.1], [6.58, -14.71, 29.07], [3.72, -14.4, 29.07]], "largest_force_eV_per_A": 0.03}, "notes_on_the_results": {"warnings": ["Alone, the slab of RbLuO₂ carries a field, by which its bare levels were moved 0.12 eV.", "Alone, the slab of RbLuO₂ has states deep in its gap, as a face that isn't fully reconstructed does. Its bare levels, the dipole and the work may therefore be far from a real surface's, and so may the line-up where the crystals hardly bond."]}, "run_times": ["structure search with the learned potential PET-MAD and D3 (228 atoms): 342 s on 16 vCPUs (AMD EPYC).", "r²SCAN+rVV10 potentials and edges of a bulk crystal in our DFT code (4 atoms): 2 s on 16 vCPUs (AMD EPYC).", "HSE06 band edges of a bulk crystal in our DFT code (4 atoms): 14 s on 16 vCPUs (AMD EPYC).", "r²SCAN+rVV10 potentials and edges of a bulk crystal in our DFT code (12 atoms): 6 s on 16 vCPUs (AMD EPYC).", "HSE06 band edges of a bulk crystal in our DFT code (12 atoms): 25 s on 16 vCPUs (Intel Xeon).", "r²SCAN+rVV10 relaxation of a slab in our DFT code, 3 runs (120 to 228 atoms): 1,144 to 20,459 s each on 16 vCPUs (AMD EPYC, Intel Xeon).", "r²SCAN+rVV10 single point of a slab in our DFT code, 2 runs (120 to 228 atoms): 264 to 10,688 s each on 16 vCPUs (AMD EPYC, Intel Xeon).", "r²SCAN+rVV10 relaxation of a slab in our DFT code (108 atoms): 299 s on 16 vCPUs (Intel Xeon).", "r²SCAN+rVV10 single point of a slab in our DFT code (108 atoms): 83 s on 16 vCPUs (Intel Xeon)."]}